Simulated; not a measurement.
{"formula": "LiY2NbO6", "space_group": "P2_1/c", "property": "effective masses", "method": {"name": "r²SCAN without spin–orbit coupling or phonons, as the bare bands' conductivity masses, averaged over each edge's carriers at 300 K", "program": "The DFT code and BoltzTraP2 26.3.1", "known_error": "We have no test on bands as narrow as its holes', whose masses depend strongly on the functional, and whose real carriers often hop as small polarons, while in our tests the electrons' masses of 12 semiconductors were 8% off HSE06's."}, "notes": ["A carrier's mass is the harmonic mean over directions.", "The distance to the next band is the least at one k-point, among the states within 0.1 eV of the edge.", "Coordinates of k are in the reciprocal axes of the conventional cell.", "The remaining notes are on the crystal's structure and ground state.", "In a wide-gap oxide of Ti, V, Nb, Ta, Mo or W, the gap in r²SCAN is typically 0 to 15% below the measured edge of absorption, by our tests."], "values": {"electron_mass_mₑ": 1.4, "electron_masses_by_direction_mₑ": {"along b": 1.0, "at 25° from the normal to the bc plane": 1.7, "at 5° from [10−1]": 2.0}, "electron_density_of_states_mass_mₑ": 1.4, "effective_density_of_conduction_states_at_300_K_per_cm3": 4.1e+19, "conduction_bottom_at": "zone-boundary point k = (0.5, 0, 0)", "distance_to_the_next_conduction_band_eV": 0.15, "hole_mass_mₑ": 4.2, "hole_masses_by_direction_mₑ": {"at 7° from the normal to the ab plane": 2.9, "along b": 3.9, "at 7° from a": 9.3}, "hole_density_of_states_mass_mₑ": 10, "effective_density_of_valence_states_at_300_K_per_cm3": 8.4e+20, "valence_top_at": "near k = (0.17, 0.39, −0.1)", "distance_to_the_next_valence_band_eV": 0.0}, "structure": {"cell": {"a": 5.336, "b": 5.651, "c": 9.327, "beta": 122.81}, "sites": [["Li", "2a", 0, 0, 0], ["Y", "4e", 0.216, 0.0696, 0.7428], ["Nb", "2d", 0.5, 0, 0.5], ["O", "4e", 0.1445, 0.1871, 0.4432], ["O", "4e", 0.2433, 0.7106, 0.4237], ["O", "4e", 0.3966, 0.0573, 0.2641]], "relaxed_in": "r²SCAN", "starting_structure": "a guess, made by putting other elements into a known structure and scaling its cell"}, "ground_state": {"method": "r²SCAN", "program": "dft", "energy_above_hull_meV_per_atom": 37, "magnetic_order": "none"}, "run_times": {"this_property": ["r²SCAN single point with band energies, 5 runs (20 atoms, 36 k-points): from 12 s (bands at 74 k-points) to 22 s (bands at 320 k-points) on 16 vCPUs (Intel Xeon), summing to 90 s.", "r²SCAN single point with band energies (20 atoms, 36 k-points, bands at 1 k-point): 11 s on 4 vCPUs (Intel Xeon).", "BoltzTraP2, band interpolation and Boltzmann transport (20 atoms, 11 bands, 588 irreducible k-points): 10 s on 4 vCPUs (AMD EPYC).", "Together these used 25 vCPU-minutes."]}}